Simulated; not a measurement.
{"formula": "BaPbPdF6", "space_group": "Aea2", "property": "Bader charges", "method": {"name": "r²SCAN, with Bader's analysis of the density", "program": "our DFT code", "known_error": "In our tests on over 100 crystals, our DFT code's and VASP's mean charges of an element differed by 0.01 e in the median, and by about 0.3 e at most, in perchlorates, where our DFT code's match a calculation with all the electrons."}, "notes": ["Sites are numbered by element in the order of the structure's list, and are given only where an element's atoms differ by 0.05 e or more.", "A Bader charge is not an oxidation state: in a salt it's usually smaller, and in an alloy it also counts how the atoms share the space.", "Our own script averages the atoms' charges, and gives any maximum of the density on a bond between two like atoms of a non-metal or metalloid to those atoms.", "The values leave out spin–orbit coupling.", "The remaining notes are on the crystal's structure and ground state.", "In our tests on compounds of Rh, Ir, Pd, Pt or Au with oxygen or a halogen, the gap in r²SCAN was typically 30 to 50% narrower than HSE06's, which may itself be too wide.", "With spin–orbit coupling a gap in r²SCAN is usually too narrow, so it needn't be nearer the real one than the gap without."], "values": {"mean_charges_e": {"Ba": 1.73, "Pb": 1.64, "Pd": 1.14, "F": -0.75}, "charges_of_unlike_sites_e": {"F1": -0.73, "F2": -0.7, "F3": -0.83}, "mean_basin_volumes_Å3": {"Ba": 23.7, "Pb": 21.3, "Pd": 18.4, "F": 15.0}}, "structure": {"cell": {"a": 6.046, "b": 6.058, "c": 16.924}, "sites": [["Ba", "4a", 0, 0, 0], ["Pb", "4a", 0, 0, 0.3227], ["Pd", "4a", 0, 0, 0.665], ["F", "8b", 0.1608, 0.1604, 0.5807], ["F", "8b", 0.1631, 0.1622, 0.748], ["F", "8b", 0.2517, 0.2592, 0.4067]], "relaxed_in": "r²SCAN", "starting_structure": "a guess, made by putting other elements into another crystal's structure, and relaxing or resizing it with learned potentials"}, "ground_state": {"method": "r²SCAN", "program": "our DFT code", "energy_above_hull_meV_per_atom": 7, "magnetic_order": "none"}, "run_times": {"this_property": ["Our DFT code, r²SCAN single point with Bader charges (18 atoms, 144 k-points): 68 s on 4 vCPUs (Intel Xeon)."]}}